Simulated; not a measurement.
{"material": "I4mm BaSrTi₂O₆(110) [perovskite (100)] on Fm-3m CaS(100)", "family": "junctions of semiconductors and insulators", "design": {"substrate": "CaS", "film": "BaSrTi2O6", "fit": 1}, "method": "One abrupt interface between two stoichiometric slabs in vacuum, at 0 K, with the film strained to the substrate. Indices are on the axes of each space group's standard setting. Each crystal was relaxed beforehand in r²SCAN+rVV10 in VASP. The learned potential PET-MAD ranked its faces and endings, and with D3 chose the arrangement, and but for magnetic metals and some other magnets set the film's thinning and inner displacements and each slab's far face, which DFT holds as they are. r²SCAN+rVV10 in our DFT code (PAW, 480 eV, dipole correction) relaxed up to 6 Å on each side of the interface, and the same atoms of each slab alone, for up to three pairs of endings. The values are those of the pair with the highest work of separation less the cost of its two cuts, which is the potential's less what the bare slabs gain in DFT. Band edges are those of the unstrained bulk crystals in HSE06, plus any spin–orbit shift from r²SCAN in VASP, lined up by the atoms' potentials in each slab's middle, and followed to the interface along any field there.", "check_against_measurements": {"summary": "The valence offsets were compared with published measurements on 103 pairs, whatever face was measured, and the conduction offsets on 40, many of them derived from measured gaps. They were 0.91 and 0.93 eV off (root mean square). Half of the valence offsets were within 0.38 eV, but 19 missed by over 1 eV, and the worst by 3.9 eV. Sorted afterwards, those with a face that is said to be made neutral by a partly filled plane, or with a warning of a field, did no better than predicting no change, and those with a gap of over 6 eV were about 1.2 eV off. The work and the dipole are unchecked. About a fifth of the library was added after this comparison: most of its magnets, ordered alloys and semimetals, every crystal of over 24 atoms, and those with Pr, Nd or a noble gas.", "properties": {"valence offset": {"bar": "missed, with a mean error in a change of 0.92 eV, against a bar of 0.35 and 1.76 for predicting no change", "least_change_taken_as_resolved": "0.95 eV"}, "conduction offset": {"bar": "missed, with a mean error in a change of 0.70 eV, against a bar of 0.35 and 1.42 for predicting no change", "least_change_taken_as_resolved": "0.95 eV"}}}, "known_limit": "Our DFT code often warns that a k-mesh, which is shifted off Γ, lacks the crystal's symmetry. For 107 bulk crystals with that warning, the HSE06 gaps were within 0.1 eV of VASP's. Its effect on the slabs is untested.", "warnings": ["BaSrTi₂O₆ is a small ordered cell, which stands for a crystal whose mixed atoms are usually disordered. Its gap and band edges may differ from a random one's by a few tenths of an eV.", "Nothing tests how far the two crystals would react in time, or whether this interface could be grown. Other faces, endings or oxygen contents can give very different values."], "substrate": {"formula": "CaS", "space_group": "Fm-3m", "lattice_lengths_A": [5.684, 5.684, 5.684], "face": "(100)", "cells_in_the_ending": 1, "outer_planes_before_relaxing": "CaS, CaS at 2.8 Å", "on_the_relaxed_bare_face": "each element's outermost atom lies at a depth of 0.0 Å for S and 0.1 Å for Ca", "hse06_gap_eV": 3.4, "r2scan_rvv10_gap_without_spin_orbit_coupling_eV": 2.75, "spin_orbit_coupling_included": false, "bare_ionisation_energy_eV": 5.45, "bare_electron_affinity_eV": 2.06}, "film": {"formula": "BaSrTi2O6", "space_group": "I4mm", "lattice_lengths_A": [5.577, 5.577, 7.928], "face": "(110)", "cells_in_the_ending": 1, "outer_planes_before_relaxing": "Ti₂O₄, BaSrO₂ at 2.0 Å", "on_the_relaxed_bare_face": "each element's outermost atom lies at a depth of 0.0 Å for O, 0.1 Å for Ti, 1.8 Å for Sr and 1.9 Å for Ba", "note": "The lattice lengths are the unstrained crystal's, and the bare levels the strained film's.", "hse06_gap_eV": 3.31, "r2scan_rvv10_gap_without_spin_orbit_coupling_eV": 2.23, "spin_orbit_coupling_included": true, "bare_ionisation_energy_eV": 7.24, "bare_electron_affinity_eV": 3.94}, "fit": "1 cell of BaSrTi₂O₆(110) on 2 of CaS(100), with [1-1-1] along [001], in 32.3 Å² and 78 atoms; the film is strained by +1.9% and +1.4% in the plane and −0.8% along its normal", "values": {"valence_offset_eV": -1.72, "conduction_offset_eV": -1.81, "work_of_separation_J_per_m2": 1.75, "shortest_distance_across_A": 2.43, "interface_dipole_eV": 0.07, "alignment": "staggered (type II), with the lower conduction edge in BaSrTi₂O₆ and the higher valence edge in CaS"}, "standard_errors": {}, "definitions": {"valence_offset_eV": "The film's valence edge less the substrate's.", "conduction_offset_eV": "The film's conduction edge less the substrate's.", "work_of_separation_J_per_m2": "The energy to part the interface into two relaxed slabs, with the film still strained.", "shortest_distance_across_A": "The shortest distance between an atom of the substrate and one of the film.", "interface_dipole_eV": "How far joining raises the film's levels against the substrate's, from where a common vacuum level puts them."}, "search": ["the learned potential PET-MAD, with D3's dispersion, relaxed 32 placings of 2 pairs of endings, and has a work of separation of 1.81 J/m² for this one", "CaS ends, before relaxing and in one cell of its face, in CaS, CaS at 2.8 Å", "BaSrTi₂O₆ ends, before relaxing and in one cell of its face, in Ti₂O₄, BaSrO₂ at 2.0 Å", "BaSrTi₂O₆'s indices are on its ordered cell's axes, and its (110) is the (100) face of its parent perovskite"], "other_endings": ["in the same DFT with BaSrTi₂O₆ ending in BaSrO₂, Ti₂O₄ at 2.0 Å, which ranks 0.57 J/m² behind: valence offset −0.96 eV, conduction offset −1.05 eV, dipole −2.14 eV and work of separation 1.18 J/m², with a bare ionisation energy of 4.27 eV for BaSrTi₂O₆ and O–Ca nearest across (its joined cell's furthest atom, of Sr, moved 0.30 Å)"], "bonding": "shortest distance across 2.43 Å (Ti–S, the film's atom first); contacts within 1.17 times their covalent radii and 0.7 Å of both atoms' shortest: Ti–S 6.2 per nm² at 2.43 Å, O–Ca 15.5 per nm² at 2.65–2.81 Å", "structure": {"cell_A": [[4.019, 4.019, 0.0], [-4.019, 4.019, 0.0], [0.0, 0.0, 50.4]], "symbols": "Ca S Ca S Ca S Ca S Ca S Ca S Ca S Ca S Ca S Ca S Ca S Ca S Ca S Ca S Ba Sr O O O Ti Ti O O O Ba Sr O O O Ti Ti O O O Ba Sr O O O Ti Ti O O O Ba Sr O O O Ti Ti O O O Ba Sr O O O Ti Ti O O O", "substrate_atoms": 28, "positions_from_the_learned_potential_A": [[-4.02, 4.02, 6.86], [-2.01, 6.03, 6.77], [-2.01, 6.03, 9.61], [0.0, 8.04, 9.65], [0.0, 0.0, 12.47], [2.01, 2.01, 12.47], [2.01, 2.01, 15.31], [0.0, 0.0, 15.31], [0.0, 0.0, 18.16], [-2.01, 6.03, 18.16], [-2.01, 6.03, 20.95], [0.0, 0.0, 21.02], [4.0, 4.02, 24.08], [-1.98, 6.05, 23.68], [0.0, 4.02, 6.86], [-2.01, 2.01, 6.77], [-2.01, 2.01, 9.61], [0.0, 4.02, 9.65], [-0.0, 4.02, 12.47], [-2.01, 2.01, 12.47], [2.01, 6.03, 15.31], [-0.0, 4.02, 15.31], [-0.0, 4.02, 18.16], [-2.01, 2.01, 18.16], [-2.01, 2.01, 20.95], [0.0, 4.02, 21.01], [-0.02, 4.0, 24.21], [-2.0, 2.04, 23.68], [-0.06, 7.97, 43.62], [-0.09, 3.9, 43.34], [1.99, 2.0, 43.63], [-1.92, 2.08, 43.62], [0.02, 1.98, 41.68], [-2.1, 5.93, 41.75], [1.92, 5.93, 41.75], [-2.03, 4.03, 41.69], [2.0, 4.03, 41.75], [0.02, 6.0, 41.75], [-0.05, 3.96, 39.71], [-0.09, 7.94, 39.72], [-2.01, 2.01, 39.74], [-1.95, 6.08, 39.74], [0.05, 6.03, 37.8], [1.9, 5.92, 37.8], [-2.12, 5.92, 37.8], [2.03, 4.05, 37.81], [-1.99, 4.05, 37.8], [0.05, 2.01, 37.8], [-0.05, 7.98, 35.85], [-0.08, 3.92, 35.85], [2.02, 2.02, 35.85], [-1.97, 2.04, 35.85], [0.05, 2.01, 33.89], [-2.12, 5.92, 33.89], [1.9, 5.92, 33.89], [-1.99, 4.05, 33.9], [2.03, 4.05, 33.88], [0.05, 6.02, 33.89], [-0.05, 3.96, 31.93], [-0.08, 7.94, 31.93], [-2.0, 2.02, 31.93], [-1.97, 6.06, 31.93], [0.05, 6.03, 29.98], [1.91, 5.92, 30.0], [-2.12, 5.92, 30.0], [2.01, 4.05, 29.99], [-2.0, 4.06, 29.98], [0.04, 1.99, 29.99], [-0.05, 7.97, 28.04], [-0.1, 3.93, 28.03], [2.02, 2.03, 28.04], [-1.95, 2.05, 28.04], [0.05, 2.15, 26.07], [1.89, 1.9, 26.11], [1.9, 5.89, 26.12], [-2.09, 4.07, 26.06], [2.12, 4.06, 26.04], [0.05, 5.88, 26.1]], "relaxed_positions_A": [[-4.02, 4.02, 6.86], [-2.01, 6.03, 6.77], [-2.01, 6.03, 9.61], [0.0, 8.04, 9.65], [0.0, 0.0, 12.47], [2.01, 2.01, 12.47], [2.01, 2.01, 15.31], [0.0, 0.0, 15.31], [0.0, 0.0, 18.16], [-2.01, 6.03, 18.16], [-2.01, 6.03, 20.94], [0.0, 0.01, 21.04], [4.0, 4.02, 24.05], [-1.98, 6.05, 23.69], [0.0, 4.02, 6.86], [-2.01, 2.01, 6.77], [-2.01, 2.01, 9.61], [0.0, 4.02, 9.65], [0.0, 4.02, 12.47], [-2.01, 2.01, 12.47], [2.01, 6.03, 15.31], [0.0, 4.02, 15.31], [0.0, 4.02, 18.16], [-2.01, 2.01, 18.16], [-2.01, 2.01, 20.94], [0.0, 4.02, 21.03], [-0.02, 4.0, 24.17], [-2.01, 2.03, 23.69], [-0.06, 7.97, 43.62], [-0.09, 3.9, 43.34], [1.99, 2.0, 43.63], [-1.92, 2.08, 43.62], [0.02, 1.98, 41.69], [-2.1, 5.92, 41.75], [1.92, 5.93, 41.75], [-2.03, 4.03, 41.7], [2.0, 4.03, 41.75], [0.02, 6.0, 41.76], [-0.05, 3.96, 39.71], [-0.09, 7.94, 39.72], [-2.01, 2.01, 39.75], [-1.95, 6.08, 39.74], [0.05, 6.03, 37.8], [1.91, 5.92, 37.81], [-2.11, 5.92, 37.8], [2.03, 4.05, 37.81], [-1.99, 4.05, 37.8], [0.05, 2.01, 37.81], [-0.05, 7.98, 35.85], [-0.08, 3.92, 35.85], [2.02, 2.02, 35.85], [-1.97, 2.04, 35.85], [0.05, 2.01, 33.89], [-2.11, 5.92, 33.89], [1.91, 5.92, 33.89], [-1.99, 4.05, 33.9], [2.03, 4.05, 33.89], [0.05, 6.02, 33.9], [-0.05, 3.96, 31.94], [-0.08, 7.94, 31.94], [-2.0, 2.02, 31.94], [-1.97, 6.06, 31.94], [0.05, 6.03, 29.98], [1.9, 5.91, 29.99], [-2.12, 5.91, 29.99], [2.01, 4.05, 29.99], [-2.0, 4.05, 29.98], [0.04, 1.99, 30.0], [-0.05, 7.97, 28.03], [-0.1, 3.93, 28.03], [2.02, 2.03, 28.04], [-1.95, 2.05, 28.04], [0.05, 2.15, 26.08], [1.89, 1.9, 26.11], [1.89, 5.89, 26.11], [-2.09, 4.06, 26.07], [2.12, 4.06, 26.05], [0.05, 5.87, 26.11]], "largest_force_eV_per_A": 0.031}, "notes_on_the_results": {"warnings": ["In the slab of BaSrTi₂O₆, the elements' potentials have shifted from the bulk's by amounts that differ by 0.29 eV, and their mean places its edges."]}, "run_times": ["structure search with the learned potential PET-MAD and D3 (78 atoms): 125 s on 16 vCPUs (Intel Xeon).", "r²SCAN+rVV10 potentials and edges of a bulk crystal in our DFT code, 2 runs (2 to 10 atoms): 4 to 10 s each on 16 vCPUs (AMD EPYC).", "HSE06 band edges of a bulk crystal in our DFT code, 2 runs (2 to 10 atoms): 10 to 11 s each on 16 vCPUs (AMD EPYC, Intel Xeon).", "r²SCAN+rVV10 relaxation of a slab in our DFT code, 5 runs (28 to 78 atoms): 27 to 355 s each on 16 vCPUs (AMD EPYC, Intel Xeon).", "r²SCAN+rVV10 single point of a slab in our DFT code, 5 runs (28 to 78 atoms): 9 to 75 s each on 16 vCPUs (AMD EPYC)."]}